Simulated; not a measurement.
{"material": "Pnma YScO₃(001) on R-3m CdCN₂(11-20)", "family": "junctions of semiconductors and insulators", "design": {"substrate": "CdCN2", "film": "YScO3", "fit": 1}, "method": "One abrupt interface between two stoichiometric slabs in vacuum, at 0 K, with the film strained to the substrate. Indices are on the axes of each space group's standard setting. Each crystal was relaxed beforehand in r²SCAN+rVV10 in VASP. The learned potential PET-MAD ranked its faces and endings, and with D3 chose the arrangement, and but for magnetic metals and some other magnets set the film's thinning and inner displacements and each slab's far face, which DFT holds as they are. r²SCAN+rVV10 in our DFT code (PAW, 480 eV, dipole correction) relaxed up to 6 Å on each side of the interface, and the same atoms of each slab alone, for up to three pairs of endings. The values are those of the pair with the highest work of separation less the cost of its two cuts, which is the potential's less what the bare slabs gain in DFT. Band edges are those of the unstrained bulk crystals in HSE06, plus any spin–orbit shift from r²SCAN in VASP, lined up by the atoms' potentials in each slab's middle, and followed to the interface along any field there.", "check_against_measurements": {"summary": "The valence offsets were compared with published measurements on 103 pairs, whatever face was measured, and the conduction offsets on 40, many of them derived from measured gaps. They were 0.91 and 0.93 eV off (root mean square). Half of the valence offsets were within 0.38 eV, but 19 missed by over 1 eV, and the worst by 3.9 eV. Sorted afterwards, those with a face that is said to be made neutral by a partly filled plane, or with a warning of a field, did no better than predicting no change, and those with a gap of over 6 eV were about 1.2 eV off. The work and the dipole are unchecked. About a fifth of the library was added after this comparison: most of its magnets, ordered alloys and semimetals, every crystal of over 24 atoms, and those with Pr, Nd or a noble gas.", "properties": {"valence offset": {"bar": "missed, with a mean error in a change of 0.92 eV, against a bar of 0.35 and 1.76 for predicting no change", "least_change_taken_as_resolved": "0.95 eV"}, "conduction offset": {"bar": "missed, with a mean error in a change of 0.70 eV, against a bar of 0.35 and 1.42 for predicting no change", "least_change_taken_as_resolved": "0.95 eV"}}}, "known_limit": "Our DFT code often warns that a k-mesh, which is shifted off Γ, lacks the crystal's symmetry. For 107 bulk crystals with that warning, the HSE06 gaps were within 0.1 eV of VASP's. Its effect on the slabs is untested.", "warnings": ["Nothing tests how far the two crystals would react in time, or whether this interface could be grown. Other faces, endings or oxygen contents can give very different values."], "substrate": {"formula": "CdCN2", "space_group": "R-3m", "lattice_lengths_A": [3.533, 3.533, 14.586], "face": "(11-20)", "cells_in_the_ending": 1, "outer_planes_before_relaxing": "CdCN₂, CdCN₂ at 1.8 Å", "on_the_relaxed_bare_face": "each element's outermost atom lies at a depth of 0.0 Å for C, 0.0 Å for N and 0.1 Å for Cd", "hse06_gap_eV": 3.6, "r2scan_rvv10_gap_without_spin_orbit_coupling_eV": 2.73, "spin_orbit_coupling_included": true, "bare_ionisation_energy_eV": 5.53, "bare_electron_affinity_eV": 1.93}, "film": {"formula": "YScO3", "space_group": "Pnma", "lattice_lengths_A": [5.715, 7.888, 5.417], "face": "(001)", "cells_in_the_ending": 1, "outer_planes_before_relaxing": "O₂, O at 0.3 Å, Y₂Sc₂ at 1.0 Å, O at 1.7 Å", "on_the_relaxed_bare_face": "each element's outermost atom lies at a depth of 0.0 Å for O, 0.6 Å for Y and 0.8 Å for Sc", "note": "The lattice lengths are the unstrained crystal's, and the bare levels the strained film's.", "hse06_gap_eV": 6.3, "r2scan_rvv10_gap_without_spin_orbit_coupling_eV": 5.03, "spin_orbit_coupling_included": true, "bare_ionisation_energy_eV": 6.81, "bare_electron_affinity_eV": 0.51}, "fit": "2 cells of YScO₃(001) on 3 of CdCN₂(11-20), with [1-10] along [4-40-1], in 89.3 Å² and 272 atoms; the film is strained by +2.0% and −2.9% in the plane and +0.5% along its normal", "values": {"valence_offset_eV": -0.57, "conduction_offset_eV": 2.13, "work_of_separation_J_per_m2": 1.36, "shortest_distance_across_A": 2.08, "interface_dipole_eV": 0.71, "alignment": "straddling (type I), with the lower conduction edge in CdCN₂ and the higher valence edge in CdCN₂"}, "standard_errors": {}, "definitions": {"valence_offset_eV": "The film's valence edge less the substrate's.", "conduction_offset_eV": "The film's conduction edge less the substrate's.", "work_of_separation_J_per_m2": "The energy to part the interface into two relaxed slabs, with the film still strained.", "shortest_distance_across_A": "The shortest distance between an atom of the substrate and one of the film.", "interface_dipole_eV": "How far joining raises the film's levels against the substrate's, from where a common vacuum level puts them."}, "search": ["the learned potential PET-MAD, with D3's dispersion, relaxed 32 placings, and has a work of separation of 1.45 J/m² for this one", "CdCN₂ ends, before relaxing and in one cell of its face, in CdCN₂, CdCN₂ at 1.8 Å", "YScO₃ ends, before relaxing and in one cell of its face, in O₂, O at 0.3 Å, Y₂Sc₂ at 1.0 Å, O at 1.7 Å"], "other_endings": [], "bonding": "shortest distance across 2.08 Å (O–Cd, the film's atom first); contacts within 1.17 times their covalent radii and 0.7 Å of both atoms' shortest: O–Cd 5.6 per nm² at 2.08–2.40 Å, Sc–N 4.5 per nm² at 2.41–2.58 Å, Y–N 5.6 per nm² at 2.44–3.01 Å, Y–C 2.2 per nm² at 2.77–2.86 Å, Sc–C 1.1 per nm² at 2.85 Å", "structure": {"cell_A": [[-7.64, 5.643, 0.0], [-8.178, -5.643, 0.0], [0.0, 0.0, 50.4]], "symbols": "Cd C N N Cd C N N Cd C N N Cd C N N Cd C N N Cd C N N Cd C N N Cd C N N Cd C N N Cd C N N Cd C N N Cd C N N Cd C N N Cd C N N Cd C N N Cd C N N Cd C N N Cd C N N Cd C N N Cd C N N Cd C N N Cd C N N Cd C N N Cd C N N Cd C N N Cd C N N Cd C N N Cd C N N Cd C N N Cd C N N Cd C N N Cd C N N Cd C N N O O O Y Sc Sc Y O O O O O O Y Sc Sc Y O O O O O O Y Sc Sc Y O O O O O O Y Sc Sc Y O O O O O O Y Sc Sc Y O O O O O O Y Sc Sc Y O O O O O O Y Sc Sc Y O O O O O O Y Sc Sc Y O O O O O O Y Sc Sc Y O O O O O O Y Sc Sc Y O O O O O O Y Sc Sc Y O O O O O O Y Sc Sc Y O O O O O O Y Sc Sc Y O O O O O O Y Sc Sc Y O O O", "substrate_atoms": 132, "positions_from_the_learned_potential_A": [[-5.27, -0.0, 6.87], [-9.09, 2.82, 6.66], [-8.07, 3.51, 6.67], [-10.1, 2.12, 6.67], [-6.45, 2.82, 8.29], [-7.9, 0.0, 8.48], [-6.82, 0.57, 8.49], [-3.71, -0.57, 8.49], [-5.27, 0.0, 10.22], [-9.09, 2.82, 10.17], [-7.97, 3.31, 10.16], [-10.22, 2.33, 10.16], [-6.46, 2.82, 11.93], [-7.91, 0.0, 11.93], [-6.77, 0.48, 11.93], [-3.77, -0.48, 11.93], [-5.27, 0.0, 13.7], [-9.09, 2.82, 13.7], [-7.96, 3.3, 13.7], [-10.23, 2.35, 13.7], [-6.46, 2.82, 15.47], [-7.91, 0.0, 15.47], [-6.77, 0.48, 15.47], [-3.77, -0.48, 15.47], [-5.27, 0.0, 17.23], [-9.09, 2.82, 17.23], [-7.96, 3.3, 17.23], [-10.23, 2.35, 17.23], [-6.46, 2.82, 19.0], [-7.91, 0.0, 19.0], [-6.77, 0.48, 19.0], [-3.77, -0.48, 19.0], [-5.27, 0.04, 20.69], [-9.08, 2.8, 20.82], [-7.94, 3.27, 20.83], [-10.22, 2.34, 20.82], [-6.54, 2.73, 22.67], [-7.73, -0.08, 22.52], [-6.6, 0.38, 22.58], [-3.71, -0.43, 22.35], [-10.34, 0.08, 23.89], [-9.51, 2.82, 24.28], [-8.41, 2.3, 24.11], [-10.64, 3.24, 24.53], [-15.81, -0.0, 6.87], [-11.99, -2.82, 6.66], [-10.98, -2.13, 6.67], [-4.83, 2.12, 6.67], [-9.36, -2.82, 8.29], [-2.63, 0.0, 8.48], [-1.55, 0.57, 8.49], [-14.26, -0.57, 8.49], [-15.82, 0.0, 10.22], [-3.82, 2.82, 10.17], [-10.87, -2.33, 10.16], [-4.95, 2.33, 10.16], [-9.36, -2.82, 11.93], [-2.64, 0.0, 11.93], [-1.5, 0.48, 11.93], [-14.32, -0.48, 11.93], [-8.18, -5.64, 13.7], [-12.0, -2.82, 13.7], [-10.86, -2.35, 13.7], [-4.95, 2.35, 13.7], [-9.36, -2.82, 15.47], [-2.64, 0.0, 15.47], [-1.5, 0.48, 15.47], [-14.32, -0.48, 15.47], [-8.18, -5.64, 17.23], [-12.0, -2.82, 17.23], [-10.86, -2.35, 17.23], [-4.95, 2.35, 17.23], [-9.36, -2.82, 19.0], [-2.64, 0.0, 19.0], [-1.5, 0.48, 19.0], [-14.32, -0.48, 19.0], [-7.63, 5.63, 20.69], [-12.03, -2.78, 20.85], [-10.89, -2.31, 20.87], [-4.98, 2.39, 20.84], [-9.46, -2.85, 22.62], [-2.56, -0.02, 22.43], [-1.42, 0.42, 22.49], [-14.22, -0.5, 22.37], [-4.87, -0.13, 24.22], [-12.22, -2.23, 24.47], [-11.01, -2.07, 24.45], [-5.25, 3.19, 24.61], [-10.54, -0.0, 6.87], [-6.72, -2.82, 6.66], [-5.71, -2.13, 6.67], [-7.74, -3.52, 6.67], [-11.73, 2.82, 8.29], [-13.17, 0.0, 8.48], [-12.09, 0.57, 8.49], [-8.98, -0.57, 8.49], [-10.54, 0.0, 10.22], [-6.73, -2.82, 10.17], [-5.6, -2.33, 10.16], [-7.85, -3.31, 10.16], [-4.09, -2.82, 11.93], [-13.18, 0.0, 11.93], [-12.05, 0.48, 11.93], [-9.04, -0.48, 11.93], [-10.55, 0.0, 13.7], [-6.73, -2.82, 13.7], [-5.59, -2.35, 13.7], [-7.86, -3.3, 13.7], [-4.09, -2.82, 15.47], [-13.18, 0.0, 15.47], [-12.05, 0.48, 15.47], [-9.04, -0.48, 15.47], [-10.55, 0.0, 17.23], [-6.73, -2.82, 17.23], [-5.59, -2.35, 17.23], [-7.86, -3.3, 17.23], [-4.09, -2.82, 19.0], [-13.18, 0.0, 19.0], [-12.05, 0.48, 19.0], [-9.04, -0.48, 19.0], [-10.51, 0.01, 20.7], [-6.76, -2.82, 20.79], [-5.62, -2.34, 20.79], [-7.89, -3.3, 20.79], [-4.16, -2.74, 22.5], [-13.14, 0.06, 22.47], [-12.05, 0.62, 22.52], [-8.86, -0.55, 22.41], [-15.6, -0.03, 24.05], [-7.05, -2.82, 24.52], [-5.94, -2.31, 24.7], [-8.14, -3.37, 24.41], [-9.94, 2.22, 43.69], [-6.33, 2.29, 43.74], [-4.42, -1.59, 43.49], [-8.12, 1.31, 42.97], [-6.08, 4.13, 42.95], [-2.5, -1.53, 42.92], [-12.12, 1.76, 42.91], [-8.36, -0.95, 42.67], [-10.85, 0.26, 41.79], [-13.71, 0.34, 41.86], [-10.7, 3.17, 41.24], [-6.06, -2.36, 41.17], [-8.23, 1.85, 40.89], [-12.35, -0.98, 40.37], [-6.23, 1.48, 40.21], [-10.23, 1.46, 40.2], [-8.06, 3.99, 40.11], [-12.21, 1.18, 39.5], [-9.69, -0.22, 39.14], [-6.89, -0.2, 39.17], [-9.62, 2.6, 38.55], [-6.73, 2.62, 38.53], [-4.43, -1.63, 38.2], [-8.23, 1.18, 37.6], [-6.12, 4.34, 37.5], [-2.44, -1.31, 37.5], [-12.2, 1.85, 37.4], [-8.36, -0.99, 36.79], [-10.81, 0.43, 36.45], [-13.7, 0.41, 36.47], [-10.68, 3.24, 35.83], [-5.92, -2.41, 35.81], [-8.22, 1.83, 35.48], [-12.33, -0.97, 34.87], [-6.26, 1.51, 34.78], [-10.21, 1.52, 34.78], [-8.09, 4.0, 34.67], [-12.2, 1.19, 34.07], [-9.75, -0.22, 33.72], [-6.87, -0.2, 33.74], [-9.62, 2.6, 33.1], [-6.73, 2.62, 33.08], [-4.43, -1.63, 32.76], [-8.23, 1.18, 32.15], [-6.12, 4.34, 32.05], [-2.44, -1.31, 32.05], [-12.2, 1.85, 31.95], [-8.36, -0.99, 31.35], [-10.81, 0.43, 31.0], [-13.7, 0.41, 31.02], [-10.67, 3.25, 30.38], [-5.89, -2.46, 30.43], [-8.24, 1.82, 30.03], [-12.26, -0.94, 29.44], [-6.29, 1.52, 29.36], [-10.21, 1.54, 29.28], [-8.13, 3.99, 29.17], [-12.23, 1.24, 28.61], [-10.03, -0.38, 28.53], [-6.68, -0.34, 28.54], [-9.52, 2.69, 27.67], [-6.7, 2.65, 27.63], [-4.43, -1.65, 27.22], [-8.19, 1.42, 26.35], [-6.07, 4.43, 26.6], [-2.5, -1.18, 26.52], [-12.33, 1.83, 26.45], [-8.37, -0.8, 26.32], [-10.56, 0.69, 25.89], [-13.96, 0.55, 25.74], [-10.21, -3.42, 43.69], [-6.6, -3.35, 43.74], [-12.33, -1.59, 43.49], [-8.39, -4.33, 42.97], [-6.35, -1.51, 42.95], [-10.41, -1.53, 42.92], [-4.21, 1.76, 42.91], [-8.09, 4.69, 42.67], [-2.94, 0.26, 41.79], [-5.8, 0.34, 41.86], [-10.97, -2.47, 41.24], [-5.79, 3.29, 41.17], [-8.5, -3.79, 40.89], [-4.44, -0.98, 40.37], [-6.5, -4.16, 40.21], [-2.32, 1.46, 40.2], [-8.33, -1.65, 40.11], [-4.3, 1.18, 39.5], [-1.78, -0.22, 39.14], [-14.8, -0.2, 39.17], [-9.88, -3.04, 38.55], [-7.0, -3.03, 38.53], [-12.34, -1.63, 38.2], [-8.5, -4.47, 37.6], [-6.39, -1.31, 37.5], [-10.35, -1.31, 37.5], [-4.29, 1.85, 37.4], [-8.09, 4.65, 36.79], [-2.9, 0.43, 36.45], [-5.79, 0.41, 36.47], [-10.95, -2.4, 35.83], [-5.65, 3.24, 35.81], [-8.49, -3.81, 35.48], [-4.42, -0.97, 34.87], [-6.53, -4.13, 34.78], [-2.3, 1.52, 34.78], [-8.36, -1.65, 34.67], [-4.3, 1.19, 34.07], [-1.84, -0.22, 33.72], [-14.78, -0.2, 33.74], [-9.88, -3.04, 33.1], [-7.0, -3.03, 33.08], [-12.34, -1.63, 32.76], [-8.5, -4.47, 32.15], [-6.39, -1.31, 32.05], [-10.35, -1.31, 32.05], [-4.29, 1.85, 31.95], [-8.09, 4.65, 31.35], [-2.9, 0.43, 31.0], [-5.79, 0.41, 31.02], [-10.97, -2.44, 30.44], [-5.63, 3.23, 30.38], [-8.5, -3.8, 30.02], [-4.47, -0.99, 29.42], [-6.52, -4.12, 29.35], [-2.31, 1.52, 29.36], [-8.38, -1.63, 29.22], [-4.3, 1.19, 28.72], [-1.85, -0.17, 28.21], [-14.79, -0.2, 28.31], [-9.98, -3.04, 27.62], [-7.02, -2.99, 27.67], [-12.34, -1.6, 27.26], [-8.49, -4.43, 26.8], [-6.44, -1.17, 26.73], [-10.32, -1.19, 26.7], [-4.33, 1.82, 26.68], [-8.09, 4.73, 25.92], [-3.07, 0.48, 25.58], [-6.05, 0.63, 25.87]], "relaxed_positions_A": [[-5.27, -0.0, 6.87], [-9.09, 2.82, 6.66], [-8.07, 3.51, 6.67], [-10.1, 2.12, 6.67], [-6.45, 2.82, 8.29], [-7.9, 0.0, 8.48], [-6.82, 0.57, 8.49], [-3.71, -0.57, 8.49], [-5.27, 0.0, 10.22], [-9.09, 2.82, 10.17], [-7.97, 3.31, 10.16], [-10.22, 2.33, 10.16], [-6.46, 2.82, 11.93], [-7.91, 0.0, 11.93], [-6.77, 0.48, 11.93], [-3.77, -0.48, 11.93], [-5.27, 0.0, 13.7], [-9.09, 2.82, 13.7], [-7.96, 3.3, 13.7], [-10.23, 2.35, 13.7], [-6.46, 2.82, 15.47], [-7.91, 0.0, 15.47], [-6.77, 0.48, 15.47], [-3.77, -0.48, 15.47], [-5.27, 0.0, 17.23], [-9.09, 2.82, 17.23], [-7.96, 3.3, 17.23], [-10.23, 2.35, 17.23], [-6.46, 2.82, 19.0], [-7.91, 0.0, 19.0], [-6.77, 0.48, 19.0], [-3.77, -0.48, 19.0], [-5.26, 0.03, 20.71], [-9.08, 2.81, 20.81], [-7.93, 3.26, 20.82], [-10.22, 2.36, 20.8], [-6.54, 2.71, 22.71], [-7.74, -0.08, 22.47], [-6.61, 0.37, 22.53], [-3.72, -0.41, 22.34], [-10.3, 0.1, 23.92], [-9.48, 2.82, 24.24], [-8.38, 2.29, 24.09], [-10.6, 3.26, 24.49], [-15.81, -0.0, 6.87], [-11.99, -2.82, 6.66], [-10.98, -2.13, 6.67], [-4.83, 2.12, 6.67], [-9.36, -2.82, 8.29], [-2.63, 0.0, 8.48], [-1.55, 0.57, 8.49], [-14.26, -0.57, 8.49], [-15.82, 0.0, 10.22], [-3.82, 2.82, 10.17], [-10.87, -2.33, 10.16], [-4.95, 2.33, 10.16], [-9.36, -2.82, 11.93], [-2.64, 0.0, 11.93], [-1.5, 0.48, 11.93], [-14.32, -0.48, 11.93], [-8.18, -5.64, 13.7], [-12.0, -2.82, 13.7], [-10.86, -2.35, 13.7], [-4.95, 2.35, 13.7], [-9.36, -2.82, 15.47], [-2.64, 0.0, 15.47], [-1.5, 0.48, 15.47], [-14.32, -0.48, 15.47], [-8.18, -5.64, 17.23], [-12.0, -2.82, 17.23], [-10.86, -2.35, 17.23], [-4.95, 2.35, 17.23], [-9.36, -2.82, 19.0], [-2.64, 0.0, 19.0], [-1.5, 0.48, 19.0], [-14.32, -0.48, 19.0], [-7.62, 5.63, 20.7], [-12.02, -2.79, 20.83], [-10.88, -2.33, 20.84], [-4.98, 2.39, 20.82], [-9.48, -2.85, 22.65], [-2.56, -0.01, 22.42], [-1.41, 0.41, 22.47], [-14.2, -0.48, 22.35], [-4.84, -0.13, 24.25], [-12.22, -2.23, 24.42], [-11.0, -2.06, 24.38], [-5.24, 3.18, 24.6], [-10.54, -0.0, 6.87], [-6.72, -2.82, 6.66], [-5.71, -2.13, 6.67], [-7.74, -3.52, 6.67], [-11.73, 2.82, 8.29], [-13.17, 0.0, 8.48], [-12.09, 0.57, 8.49], [-8.98, -0.57, 8.49], [-10.54, 0.0, 10.22], [-6.73, -2.82, 10.17], [-5.6, -2.33, 10.16], [-7.85, -3.31, 10.16], [-4.09, -2.82, 11.93], [-13.18, 0.0, 11.93], [-12.05, 0.48, 11.93], [-9.04, -0.48, 11.93], [-10.55, 0.0, 13.7], [-6.73, -2.82, 13.7], [-5.59, -2.35, 13.7], [-7.86, -3.3, 13.7], [-4.09, -2.82, 15.47], [-13.18, 0.0, 15.47], [-12.05, 0.48, 15.47], [-9.04, -0.48, 15.47], [-10.55, 0.0, 17.23], [-6.73, -2.82, 17.23], [-5.59, -2.35, 17.23], [-7.86, -3.3, 17.23], [-4.09, -2.82, 19.0], [-13.18, 0.0, 19.0], [-12.05, 0.48, 19.0], [-9.04, -0.48, 19.0], [-10.51, 0.01, 20.72], [-6.75, -2.83, 20.77], [-5.61, -2.35, 20.78], [-7.88, -3.3, 20.76], [-4.2, -2.74, 22.55], [-13.11, 0.06, 22.44], [-12.01, 0.61, 22.5], [-8.88, -0.54, 22.37], [-15.57, -0.04, 24.05], [-7.02, -2.82, 24.46], [-5.92, -2.3, 24.63], [-8.12, -3.37, 24.38], [-9.94, 2.23, 43.69], [-6.33, 2.3, 43.74], [-4.42, -1.58, 43.49], [-8.12, 1.32, 42.97], [-6.08, 4.14, 42.95], [-2.5, -1.52, 42.92], [-12.11, 1.77, 42.91], [-8.36, -0.95, 42.67], [-10.85, 0.27, 41.78], [-13.71, 0.35, 41.86], [-10.7, 3.18, 41.24], [-6.06, -2.35, 41.16], [-8.23, 1.86, 40.89], [-12.35, -0.97, 40.36], [-6.23, 1.49, 40.2], [-10.23, 1.47, 40.2], [-8.06, 4.0, 40.11], [-12.21, 1.18, 39.5], [-9.69, -0.22, 39.14], [-6.89, -0.19, 39.16], [-9.61, 2.61, 38.55], [-6.73, 2.62, 38.53], [-4.43, -1.62, 38.2], [-8.23, 1.18, 37.6], [-6.12, 4.34, 37.49], [-2.44, -1.3, 37.5], [-12.2, 1.86, 37.39], [-8.36, -0.98, 36.79], [-10.81, 0.43, 36.45], [-13.7, 0.42, 36.46], [-10.68, 3.25, 35.83], [-5.92, -2.4, 35.8], [-8.22, 1.84, 35.48], [-12.33, -0.96, 34.87], [-6.26, 1.52, 34.77], [-10.21, 1.52, 34.77], [-8.09, 4.01, 34.67], [-12.2, 1.2, 34.07], [-9.75, -0.21, 33.72], [-6.87, -0.2, 33.74], [-9.61, 2.61, 33.1], [-6.73, 2.62, 33.08], [-4.43, -1.62, 32.75], [-8.23, 1.18, 32.15], [-6.12, 4.34, 32.05], [-2.44, -1.3, 32.05], [-12.2, 1.86, 31.95], [-8.36, -0.98, 31.34], [-10.81, 0.43, 31.0], [-13.7, 0.42, 31.02], [-10.67, 3.26, 30.36], [-5.91, -2.44, 30.4], [-8.24, 1.83, 30.02], [-12.26, -0.93, 29.44], [-6.29, 1.53, 29.36], [-10.21, 1.55, 29.28], [-8.13, 4.0, 29.18], [-12.23, 1.24, 28.6], [-10.01, -0.38, 28.52], [-6.7, -0.32, 28.51], [-9.51, 2.7, 27.65], [-6.69, 2.66, 27.61], [-4.43, -1.64, 27.2], [-8.18, 1.42, 26.36], [-6.07, 4.43, 26.61], [-2.48, -1.18, 26.53], [-12.35, 1.82, 26.47], [-8.38, -0.8, 26.25], [-10.58, 0.71, 25.89], [-13.96, 0.55, 25.73], [-10.21, -3.41, 43.69], [-6.6, -3.35, 43.74], [-12.33, -1.58, 43.49], [-8.39, -4.32, 42.97], [-6.35, -1.5, 42.95], [-10.41, -1.52, 42.92], [-4.21, 1.77, 42.91], [-8.09, 4.7, 42.67], [-2.94, 0.27, 41.78], [-5.8, 0.35, 41.86], [-10.97, -2.46, 41.24], [-5.79, 3.29, 41.16], [-8.5, -3.78, 40.89], [-4.44, -0.97, 40.36], [-6.5, -4.15, 40.2], [-2.32, 1.47, 40.2], [-8.33, -1.64, 40.11], [-4.3, 1.18, 39.5], [-1.78, -0.22, 39.14], [-14.8, -0.19, 39.16], [-9.88, -3.03, 38.55], [-7.0, -3.02, 38.53], [-12.34, -1.62, 38.2], [-8.5, -4.46, 37.6], [-6.39, -1.3, 37.49], [-10.35, -1.3, 37.5], [-4.29, 1.86, 37.39], [-8.09, 4.66, 36.79], [-2.9, 0.43, 36.45], [-5.79, 0.42, 36.46], [-10.95, -2.39, 35.83], [-5.65, 3.24, 35.8], [-8.49, -3.8, 35.48], [-4.42, -0.96, 34.87], [-6.53, -4.12, 34.77], [-2.3, 1.52, 34.77], [-8.36, -1.64, 34.67], [-4.29, 1.2, 34.07], [-1.84, -0.21, 33.72], [-14.77, -0.2, 33.74], [-9.88, -3.03, 33.1], [-7.0, -3.02, 33.08], [-12.34, -1.62, 32.75], [-8.5, -4.46, 32.15], [-6.39, -1.3, 32.05], [-10.35, -1.3, 32.05], [-4.29, 1.86, 31.95], [-8.09, 4.66, 31.34], [-2.9, 0.43, 31.0], [-5.79, 0.42, 31.02], [-10.96, -2.43, 30.42], [-5.64, 3.25, 30.36], [-8.5, -3.8, 29.99], [-4.48, -0.98, 29.41], [-6.52, -4.12, 29.35], [-2.31, 1.52, 29.36], [-8.37, -1.63, 29.25], [-4.3, 1.19, 28.72], [-1.84, -0.16, 28.2], [-14.79, -0.2, 28.3], [-9.99, -3.04, 27.59], [-7.0, -3.0, 27.64], [-12.33, -1.58, 27.24], [-8.49, -4.44, 26.8], [-6.45, -1.17, 26.71], [-10.31, -1.18, 26.71], [-4.32, 1.83, 26.68], [-8.09, 4.72, 25.9], [-3.06, 0.49, 25.57], [-6.04, 0.64, 25.85]], "largest_force_eV_per_A": 0.076}, "run_times": ["structure search with the learned potential PET-MAD and D3 (272 atoms): 1,641 s on 16 vCPUs (AMD EPYC).", "r²SCAN+rVV10 potentials and edges of a bulk crystal in our DFT code, 2 runs (4 to 20 atoms): 4 to 13 s each on 16 vCPUs (AMD EPYC).", "HSE06 band edges of a bulk crystal in our DFT code (4 atoms): 6 s on 16 vCPUs (AMD EPYC).", "HSE06 band edges of a bulk crystal in our DFT code (20 atoms): 14 s on 60 vCPUs (AMD EPYC).", "r²SCAN+rVV10 relaxation of a slab in our DFT code, 3 runs (132 to 272 atoms): 83 to 765 s each on 16 vCPUs (AMD EPYC).", "r²SCAN+rVV10 single point of a slab in our DFT code, 3 runs (132 to 272 atoms): 58 to 836 s each on 16 vCPUs (AMD EPYC)."]}